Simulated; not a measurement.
{"property": "segregation of a dopant, solute or vacancy to a planar fault", "host": "AlN", "host_structure": "wurtzite", "fault": "I2 stacking fault on (0 0 0 1)", "guest": "a vacancy of N, at a charge of +1", "series": ["Guests on sites of N at the I2 stacking fault on (0 0 0 1) in wurtzite AlN"], "definition": "A segregation energy is that of the cell with the guest at a site, less that with it at the reference, 12.2 Å from the fault's middle. A negative one means that the fault binds the guest. The cell has a uniform background of opposite charge, and no free carriers. The record is for this charge alone, which needn't be the stable one. The fault is polar: in r²SCAN an electron's potential energy steps by −0.576 eV across it, as the height rises towards the cation face. So a positive guest lies 0.576 eV higher anywhere above the fault, until free carriers screen the step. Its energies are shifted to count from the crystal on the other side, with the repeated cell's own field taken out. Every method takes r²SCAN's step, so they agree more than they otherwise would.", "method": "r²SCAN, with plane waves and PAW, in a fixed periodic cell of 240 sites, in which the faults lie 25 Å apart and the guest 10.8 Å from its images. The learned potential PET-MAD, which knows no charge, relaxed 18 starts, with the guest or its neighbours pushed off each site. r²SCAN relaxed every atom, from each ideal site, shaken and without symmetry. The plane waves faded out smoothly about a cutoff of 510 eV, with Gaussian smearing of 0.01 eV, and energies are taken to zero width. The k-mesh was 2×2×1, shifted off Γ. The DFT code's search for lower electronic states ran on each final structure, and included magnetic ones. HSE06 and PBEsol repeated the main sites as single points on r²SCAN's structures, at 480 and 480 eV. The structures were scaled by 1.002 for PBEsol, which brings the pure host to that functional's own volume. There is no spin–orbit coupling, and no vibration or temperature. Neighbours are listed out to 2.30 Å, or to 1.22 times the nearest one's distance if that is more.", "known_errors": "No segregation energy has been checked against a measurement. Wider or longer cells moved ten guests' energies by 0.003 eV (3%) on average, and at most by 0.019. A search with about three times the starts, and harder shakes, changed one of 32 cases drawn at random by over 0.01 eV: an interstitial H, by 0.08. None of those guests had a lone pair.", "segregation_energy_on_the_site_nearest_the_fault's_middle_eV": {"r2SCAN": 0.206, "HSE06": 0.193, "PBEsol": 0.199}, "agreement": "The methods agree on the sign. They span 0.013, or 7% of their mean size.", "lowest_site_near_the_fault": {"height_ang": -2.81, "segregation_energy_eV": {"r2SCAN": 0.044, "HSE06": 0.037, "PBEsol": 0.048}}, "sites": [{"height_ang": -0.31, "segregation_energy_eV": {"r2SCAN": 0.206, "HSE06": 0.193, "PBEsol": 0.199}, "r2SCAN": {"without_the_guest": {"stacking": "cubic", "neighbours_ang": "3 Al at 1.894, 1 Al at 1.909", "bader_charge_e": -2.49}, "neighbours_ang": "3 Al at 1.947, 1 Al at 2.053", "gap_on_a_mesh_that_misses_the_band_edges_eV": 3.79}}, {"height_ang": 2.21, "segregation_energy_eV": {"r2SCAN": 0.459, "HSE06": 0.456, "PBEsol": 0.447}, "r2SCAN": {"without_the_guest": {"stacking": "cubic", "neighbours_ang": "3 Al at 1.894, 1 Al at 1.908", "bader_charge_e": -2.5}, "neighbours_ang": "3 Al at 1.949, 1 Al at 2.015", "gap_on_a_mesh_that_misses_the_band_edges_eV": 3.86}}, {"height_ang": -2.81, "segregation_energy_eV": {"r2SCAN": 0.044, "HSE06": 0.037, "PBEsol": 0.048}, "r2SCAN": {"without_the_guest": {"stacking": "hexagonal", "neighbours_ang": "3 Al at 1.890, 1 Al at 1.896", "bader_charge_e": -2.5}, "neighbours_ang": "3 Al at 1.942, 1 Al at 1.996", "gap_on_a_mesh_that_misses_the_band_edges_eV": 3.92}}, {"height_ang": 4.71, "segregation_energy_eV": {"r2SCAN": 0.577}, "r2SCAN": {"without_the_guest": {"stacking": "hexagonal", "neighbours_ang": "3 Al at 1.890, 1 Al at 1.896", "bader_charge_e": -2.5}, "neighbours_ang": "3 Al at 1.942, 1 Al at 1.969", "gap_on_a_mesh_that_misses_the_band_edges_eV": 4.02}}, {"height_ang": -10.29, "segregation_energy_eV": {"r2SCAN": 0.001}, "r2SCAN": {"without_the_guest": {"stacking": "hexagonal", "neighbours_ang": "3 Al at 1.890, 1 Al at 1.896", "bader_charge_e": -2.5}, "neighbours_ang": "3 Al at 1.940, 1 Al at 1.994", "gap_on_a_mesh_that_misses_the_band_edges_eV": 4.11}}, {"height_ang": 12.18, "role": "the reference", "stands_at_eV": 0.576, "r2SCAN": {"without_the_guest": {"stacking": "hexagonal", "neighbours_ang": "3 Al at 1.890, 1 Al at 1.896", "bader_charge_e": -2.5}, "neighbours_ang": "3 Al at 1.940, 1 Al at 1.993", "gap_on_a_mesh_that_misses_the_band_edges_eV": 4.1}}], "clean_fault_r2SCAN": {"energy_mJ_per_m2": 210, "expansion_along_the_normal_ang": 0.069, "volume_for_each_site_ang3": 10.44}, "perfect_crystal_r2SCAN": {"space_group": "P6_3mc (186)", "unstrained_cell_to_which_the_indices_refer": {"a_ang": 3.107, "b_ang": 3.107, "c_ang": 4.979, "alpha": 90.0, "beta": 90.0, "gamma": 120.0}, "bulk_modulus_at_fixed_shape_and_sites_GPa": 211, "unstrained_gap_eV": 4.91}, "structures_r2SCAN": {"about": "The atoms are those nearest the guest, in Å from it, with z along the fault's normal.", "cell_ang": [[9.321, -5.382, 0.0], [0.0, 10.763, 0.0], [-1.554, -0.897, 24.964]], "at_a_height_of_-0.31_ang": ["Al 1.598 0.922 0.622", "Al 0.000 -1.845 0.622", "Al -1.598 0.922 0.622", "Al 0.000 0.000 -2.053", "N 1.547 0.893 2.501", "N 0.000 -1.786 2.501", "N -1.547 0.893 2.502", "N 0.000 1.797 -2.506", "N -1.556 -0.899 -2.506", "N 1.556 -0.899 -2.506", "N 1.546 2.684 -0.011", "N 3.098 -0.003 -0.011", "N -1.552 -2.682 -0.011", "N 1.552 -2.682 -0.011", "N -3.098 -0.003 -0.011", "N -1.546 2.684 -0.011"], "at_the_reference": ["Al -1.598 0.923 0.599", "Al -0.001 -1.845 0.599", "Al 1.597 0.923 0.599", "Al 0.000 0.000 -1.993", "N -0.001 -1.784 2.469", "N 1.545 0.893 2.469", "N -1.546 0.893 2.469", "N 1.552 0.897 -2.485", "N 0.000 -1.793 -2.484", "N -1.553 0.897 -2.484", "Al 0.000 0.000 3.091", "N 3.098 -0.004 -0.013", "N 1.553 -2.681 -0.013", "N 1.545 2.686 -0.013", "N -1.554 -2.681 -0.013", "N -3.099 -0.004 -0.013", "N -1.546 2.686 -0.013"]}, "run_times": ["r²SCAN relaxation of the perfect crystal, in the DFT code (4 atoms): 10 s on 8 vCPUs (AMD EPYC).", "r²SCAN relaxation of a fault, with single points of it and of the perfect crystal, in the DFT code, 2 runs (20 to 40 atoms): 39 to 118 s each on 16 vCPUs (AMD EPYC).", "a search of a guest's sites and forms on the learned potential PET-MAD (240 atoms): 89 s on 16 vCPUs (AMD EPYC).", "r²SCAN runs of the wide cell without a guest, in the DFT code, 2 runs (240 atoms): 20 to 79 s each on 16 vCPUs (AMD EPYC, Intel Xeon).", "r²SCAN relaxation and single point of a guest at one site, in the DFT code, 6 runs (239 atoms): 114 to 669 s each on 16 vCPUs (AMD EPYC, Intel Xeon).", "HSE06 single points on r²SCAN's structures, in the DFT code (239 atoms): 1,684 s on 32 vCPUs (AMD EPYC 9755).", "PBEsol search for the perfect crystal's volume, in the DFT code (4 atoms): 4 s on 8 vCPUs (AMD EPYC).", "PBEsol single points on r²SCAN's structures, in the DFT code, 4 runs (239 atoms): 68 to 119 s each on 16 vCPUs (AMD EPYC, Intel Xeon, Intel Xeon 6975P-C)."]}